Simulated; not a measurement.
{"material": "Aea2 Si₂CN₄(100) on P2₁3 RuSi(100)", "family": "junctions of semiconductors and insulators", "design": {"substrate": "RuSi", "film": "Si2CN4", "fit": 1}, "method": "One abrupt interface between two stoichiometric slabs in vacuum, at 0 K, with the film strained to the substrate. Indices are on the axes of each space group's standard setting. Each crystal was relaxed beforehand in r²SCAN+rVV10 in VASP. The learned potential PET-MAD ranked its faces and endings, and with D3 chose the arrangement, and but for magnetic metals and some other magnets set the film's thinning and inner displacements and each slab's far face, which DFT holds as they are. r²SCAN+rVV10 in our DFT code (PAW, 480 eV, dipole correction) relaxed up to 6 Å on each side of the interface, and the same atoms of each slab alone, for up to three pairs of endings. The values are those of the pair with the highest work of separation less the cost of its two cuts, which is the potential's less what the bare slabs gain in DFT. Band edges are those of the unstrained bulk crystals in HSE06, plus any spin–orbit shift from r²SCAN in VASP, lined up by the atoms' potentials in each slab's middle, and followed to the interface along any field there.", "check_against_measurements": {"summary": "The valence offsets were compared with published measurements on 103 pairs, whatever face was measured, and the conduction offsets on 40, many of them derived from measured gaps. They were 0.91 and 0.93 eV off (root mean square). Half of the valence offsets were within 0.38 eV, but 19 missed by over 1 eV, and the worst by 3.9 eV. Sorted afterwards, those with a face that is said to be made neutral by a partly filled plane, or with a warning of a field, did no better than predicting no change, and those with a gap of over 6 eV were about 1.2 eV off. The work and the dipole are unchecked. About a fifth of the library was added after this comparison: most of its magnets, ordered alloys and semimetals, every crystal of over 24 atoms, and those with Pr, Nd or a noble gas.", "properties": {"valence offset": {"bar": "missed, with a mean error in a change of 0.92 eV, against a bar of 0.35 and 1.76 for predicting no change", "least_change_taken_as_resolved": "0.95 eV"}, "conduction offset": {"bar": "missed, with a mean error in a change of 0.70 eV, against a bar of 0.35 and 1.42 for predicting no change", "least_change_taken_as_resolved": "0.95 eV"}}}, "known_limit": "Our DFT code often warns that a k-mesh, which is shifted off Γ, lacks the crystal's symmetry. For 107 bulk crystals with that warning, the HSE06 gaps were within 0.1 eV of VASP's. Its effect on the slabs is untested.", "warnings": ["Nothing tests how far the two crystals would react in time, or whether this interface could be grown. Other faces, endings or oxygen contents can give very different values."], "caution": "Some of these results are doubtful; see the notes after them.", "substrate": {"formula": "RuSi", "space_group": "P2_13", "lattice_lengths_A": [4.701, 4.701, 4.701], "face": "(100)", "cells_in_the_ending": 1, "outer_planes_before_relaxing": "RuSi, RuSi at 1.1 Å, RuSi at 2.4 Å", "on_the_relaxed_bare_face": "each element's outermost atom lies at a depth of 0.0 Å for Ru and 0.0 Å for Si", "hse06_gap_eV": 0.7, "r2scan_rvv10_gap_without_spin_orbit_coupling_eV": 0.3, "spin_orbit_coupling_included": true, "bare_ionisation_energy_eV": 4.97, "bare_electron_affinity_eV": 4.27}, "film": {"formula": "Si2CN4", "space_group": "Aea2", "lattice_lengths_A": [5.447, 13.937, 4.835], "face": "(100)", "cells_in_the_ending": 1, "outer_planes_before_relaxing": "SiN, CN₂ at 0.7 Å, SiN at 1.3 Å, SiN at 2.8 Å", "on_the_relaxed_bare_face": "each element's outermost atom lies at a depth of 0.0 Å for N, 0.5 Å for Si and 0.5 Å for C", "note": "The lattice lengths are the unstrained crystal's, and the bare levels the strained film's.", "hse06_gap_eV": 5.77, "r2scan_rvv10_gap_without_spin_orbit_coupling_eV": 4.9, "spin_orbit_coupling_included": false, "bare_ionisation_energy_eV": 7.69, "bare_electron_affinity_eV": 1.92}, "fit": "2 cells of Si₂CN₄(100) on 3 of RuSi(100), with [001] along [010], in 66.3 Å² and 218 atoms; the film is strained by +1.2% and −2.8% in the plane and +0.1% along its normal", "values": {"valence_offset_eV": -2.27, "conduction_offset_eV": 2.8, "work_of_separation_J_per_m2": 1.61, "shortest_distance_across_A": 1.83, "interface_dipole_eV": 0.45, "alignment": "straddling (type I), with the lower conduction edge in RuSi and the higher valence edge in RuSi"}, "standard_errors": {}, "definitions": {"valence_offset_eV": "The film's valence edge less the substrate's.", "conduction_offset_eV": "The film's conduction edge less the substrate's.", "work_of_separation_J_per_m2": "The energy to part the interface into two relaxed slabs, with the film still strained.", "shortest_distance_across_A": "The shortest distance between an atom of the substrate and one of the film.", "interface_dipole_eV": "How far joining raises the film's levels against the substrate's, from where a common vacuum level puts them."}, "search": ["the learned potential PET-MAD, with D3's dispersion, relaxed 32 placings, and has a work of separation of 1.83 J/m² for this one", "RuSi ends, before relaxing and in one cell of its face, in RuSi, RuSi at 1.1 Å, RuSi at 2.4 Å", "Si₂CN₄ ends, before relaxing and in one cell of its face, in SiN, CN₂ at 0.7 Å, SiN at 1.3 Å, SiN at 2.8 Å"], "other_endings": [], "bonding": "shortest distance across 1.83 Å (N–Si, the film's atom first); contacts within 1.17 times their covalent radii and 0.7 Å of both atoms' shortest: N–Si 3.0 per nm² at 1.83–1.95 Å, C–Ru 1.5 per nm² at 2.06 Å, N–Ru 4.5 per nm² at 2.09–2.30 Å, Si–Ru 3.0 per nm² at 2.33–2.44 Å", "structure": {"cell_A": [[4.701, 0.0, 0.0], [0.0, 14.104, 0.0], [0.0, 0.0, 56.0]], "symbols": "Ru Si Si Ru Ru Si Si Ru Ru Si Si Ru Ru Si Si Ru Ru Si Si Ru Ru Si Si Ru Ru Si Si Ru Ru Si Si Ru Ru Si Si Ru Ru Si Si Ru Ru Si Si Ru Ru Si Si Ru Ru Si Si Ru Ru Si Si Ru Ru Si Si Ru Ru Si Si Ru Ru Si Si Ru Ru Si Si Ru Ru Si Si Ru Ru Si Si Ru Ru Si Si Ru Ru Si Si Ru Ru Si Si Ru Ru Si Si Ru Ru Si Si Ru Ru Si Si Ru Ru Si Si Ru Ru Si Si Ru Ru Si Si Ru Ru Si Si Ru N Si N C N Si N N Si N C N Si N N Si N C N Si N N Si N C N Si N N Si N C N Si N N Si N C N Si N N Si N C N Si N N Si N C N Si N N Si N C N Si N N Si N C N Si N N Si N C N Si N N Si N C N Si N N Si N C N Si N N Si N C N Si N", "substrate_atoms": 120, "positions_from_the_learned_potential_A": [[0.49, 2.01, 7.48], [2.88, 2.8, 7.51], [0.42, 4.34, 8.2], [2.85, 0.48, 8.36], [1.84, 2.91, 9.69], [4.28, 1.94, 9.7], [1.95, 0.43, 10.57], [4.15, 4.15, 10.71], [0.55, 1.79, 11.93], [2.77, 2.77, 12.08], [0.41, 4.29, 12.9], [2.92, 0.56, 13.05], [1.79, 2.92, 14.27], [4.29, 1.94, 14.43], [1.94, 0.41, 15.25], [4.14, 4.14, 15.4], [0.56, 1.79, 16.62], [2.76, 2.76, 16.78], [0.41, 4.29, 17.6], [2.92, 0.56, 17.75], [1.79, 2.92, 18.98], [4.29, 1.94, 19.13], [1.94, 0.41, 19.95], [4.14, 4.14, 20.1], [0.56, 1.79, 21.33], [2.76, 2.76, 21.48], [0.41, 4.29, 22.3], [2.92, 0.56, 22.46], [1.79, 2.92, 23.68], [4.29, 1.94, 23.83], [1.93, 0.42, 24.64], [4.14, 4.14, 24.81], [0.55, 1.76, 26.02], [2.74, 2.77, 26.16], [0.41, 4.3, 27.0], [2.88, 0.56, 27.12], [1.79, 2.89, 28.33], [4.25, 1.94, 28.58], [1.6, 0.55, 29.1], [4.23, 4.32, 29.34], [0.49, 6.71, 7.48], [2.88, 7.5, 7.51], [0.42, 9.04, 8.2], [2.85, 5.18, 8.36], [1.84, 7.62, 9.69], [4.28, 6.64, 9.7], [1.95, 5.13, 10.57], [4.15, 8.85, 10.71], [0.55, 6.49, 11.93], [2.77, 7.47, 12.08], [0.41, 8.99, 12.9], [2.92, 5.27, 13.05], [1.79, 7.62, 14.27], [4.29, 6.64, 14.43], [1.94, 5.11, 15.25], [4.14, 8.84, 15.4], [0.56, 6.49, 16.62], [2.76, 7.46, 16.78], [0.41, 8.99, 17.6], [2.92, 5.27, 17.75], [1.79, 7.62, 18.98], [4.29, 6.64, 19.13], [1.94, 5.11, 19.95], [4.14, 8.84, 20.1], [0.56, 6.49, 21.33], [2.76, 7.46, 21.48], [0.41, 8.99, 22.3], [2.92, 5.27, 22.46], [1.79, 7.62, 23.68], [4.29, 6.64, 23.83], [1.94, 5.12, 24.66], [4.16, 8.84, 24.79], [0.56, 6.5, 26.02], [2.75, 7.48, 26.14], [0.41, 9.0, 27.04], [2.88, 5.28, 27.12], [1.85, 7.56, 28.34], [4.29, 6.75, 28.52], [1.74, 5.26, 29.3], [4.17, 9.12, 29.4], [0.49, 11.41, 7.48], [2.88, 12.2, 7.51], [0.42, 13.74, 8.2], [2.85, 9.88, 8.36], [1.84, 12.32, 9.69], [4.28, 11.34, 9.7], [1.95, 9.84, 10.57], [4.15, 13.55, 10.71], [0.55, 11.19, 11.93], [2.77, 12.17, 12.08], [0.41, 13.69, 12.9], [2.92, 9.97, 13.05], [1.79, 12.32, 14.27], [4.29, 11.34, 14.43], [1.94, 9.82, 15.25], [4.14, 13.54, 15.4], [0.56, 11.19, 16.62], [2.76, 12.17, 16.78], [0.41, 13.69, 17.6], [2.92, 9.97, 17.75], [1.79, 12.32, 18.98], [4.29, 11.34, 19.13], [1.94, 9.82, 19.95], [4.14, 13.54, 20.1], [0.56, 11.19, 21.33], [2.76, 12.17, 21.48], [0.41, 13.69, 22.3], [2.92, 9.97, 22.46], [1.79, 12.32, 23.68], [4.29, 11.34, 23.83], [1.93, 9.82, 24.64], [4.13, 13.55, 24.79], [0.55, 11.22, 26.02], [2.74, 12.19, 26.14], [0.37, 13.62, 27.02], [2.88, 9.97, 27.02], [1.83, 12.23, 28.44], [4.3, 11.33, 28.48], [1.84, 9.86, 29.18], [4.2, 13.59, 29.43], [2.58, 11.23, 48.52], [4.05, 10.85, 47.99], [0.04, 9.34, 47.97], [4.53, 8.13, 47.97], [2.09, 14.0, 47.96], [1.93, 12.35, 47.48], [0.26, 12.05, 47.2], [2.6, 12.25, 45.85], [4.26, 12.61, 45.7], [4.55, 0.16, 45.45], [2.16, 8.4, 45.24], [2.19, 9.59, 45.05], [1.91, 11.22, 44.66], [0.25, 11.6, 44.48], [2.6, 11.58, 43.12], [4.25, 11.21, 42.96], [4.54, 9.57, 42.62], [4.5, 8.38, 42.45], [2.18, 0.14, 42.27], [1.9, 12.61, 41.93], [0.25, 12.24, 41.77], [2.6, 12.24, 40.39], [4.26, 12.61, 40.23], [4.54, 0.15, 39.89], [2.16, 8.39, 39.71], [2.19, 9.57, 39.54], [1.9, 11.21, 39.2], [0.25, 11.58, 39.04], [2.6, 11.58, 37.66], [4.25, 11.21, 37.51], [4.54, 9.57, 37.16], [4.5, 8.38, 36.99], [2.18, 0.14, 36.82], [1.9, 12.61, 36.47], [0.25, 12.24, 36.31], [2.58, 12.21, 34.92], [4.24, 12.54, 34.77], [4.54, 0.07, 34.32], [2.18, 8.36, 34.19], [2.24, 9.55, 33.98], [1.88, 11.19, 33.7], [0.2, 11.44, 33.62], [2.55, 11.62, 32.14], [4.23, 11.29, 32.03], [4.52, 9.65, 31.46], [4.4, 8.38, 31.31], [2.46, 0.23, 30.84], [1.85, 12.53, 30.84], [0.19, 12.55, 31.11], [0.23, 4.18, 48.52], [1.7, 3.8, 47.99], [2.39, 2.29, 47.97], [2.18, 1.08, 47.97], [4.44, 6.95, 47.96], [4.28, 5.3, 47.48], [2.61, 5.0, 47.2], [0.24, 5.2, 45.85], [1.91, 5.56, 45.7], [2.19, 7.21, 45.45], [4.51, 1.35, 45.24], [4.54, 2.53, 45.05], [4.26, 4.17, 44.66], [2.6, 4.55, 44.48], [0.25, 4.53, 43.12], [1.9, 4.16, 42.96], [2.19, 2.52, 42.62], [2.15, 1.33, 42.45], [4.53, 7.2, 42.27], [4.26, 5.56, 41.93], [2.6, 5.19, 41.77], [0.25, 5.19, 40.39], [1.9, 5.56, 40.23], [2.18, 7.2, 39.89], [4.51, 1.33, 39.71], [4.54, 2.52, 39.54], [4.25, 4.16, 39.2], [2.6, 4.53, 39.04], [0.25, 4.53, 37.66], [1.9, 4.16, 37.51], [2.19, 2.52, 37.16], [2.15, 1.33, 36.99], [4.53, 7.2, 36.82], [4.26, 5.56, 36.47], [2.6, 5.19, 36.31], [0.26, 5.18, 34.95], [1.91, 5.57, 34.79], [2.2, 7.18, 34.38], [4.51, 1.27, 34.27], [4.55, 2.47, 34.2], [4.28, 4.1, 33.83], [2.63, 4.5, 33.63], [0.28, 4.47, 32.28], [1.94, 4.1, 32.13], [2.22, 2.39, 31.94], [2.36, 1.32, 31.46], [4.46, 7.24, 31.86], [4.27, 5.68, 31.24], [2.67, 5.02, 30.86]], "relaxed_positions_A": [[0.49, 2.01, 7.48], [2.88, 2.8, 7.51], [0.42, 4.34, 8.2], [2.85, 0.48, 8.36], [1.84, 2.91, 9.69], [4.28, 1.94, 9.7], [1.95, 0.43, 10.57], [4.15, 4.15, 10.71], [0.55, 1.79, 11.93], [2.77, 2.77, 12.08], [0.41, 4.29, 12.9], [2.92, 0.56, 13.05], [1.79, 2.92, 14.27], [4.29, 1.94, 14.43], [1.94, 0.41, 15.25], [4.14, 4.14, 15.4], [0.56, 1.79, 16.62], [2.76, 2.76, 16.78], [0.41, 4.29, 17.6], [2.92, 0.56, 17.75], [1.79, 2.92, 18.98], [4.29, 1.94, 19.13], [1.94, 0.41, 19.95], [4.14, 4.14, 20.1], [0.56, 1.79, 21.33], [2.76, 2.76, 21.48], [0.41, 4.29, 22.3], [2.92, 0.56, 22.46], [1.79, 2.92, 23.68], [4.29, 1.94, 23.83], [1.93, 0.42, 24.66], [4.14, 4.13, 24.8], [0.55, 1.78, 26.02], [2.76, 2.77, 26.19], [0.44, 4.3, 26.99], [2.88, 0.56, 27.11], [1.76, 2.88, 28.36], [4.28, 1.86, 28.61], [1.64, 0.52, 29.15], [4.22, 4.29, 29.44], [0.49, 6.71, 7.48], [2.88, 7.5, 7.51], [0.42, 9.04, 8.2], [2.85, 5.18, 8.36], [1.84, 7.62, 9.69], [4.28, 6.64, 9.7], [1.95, 5.13, 10.57], [4.15, 8.85, 10.71], [0.55, 6.49, 11.93], [2.77, 7.47, 12.08], [0.41, 8.99, 12.9], [2.92, 5.27, 13.05], [1.79, 7.62, 14.27], [4.29, 6.64, 14.43], [1.94, 5.11, 15.25], [4.14, 8.84, 15.4], [0.56, 6.49, 16.62], [2.76, 7.46, 16.78], [0.41, 8.99, 17.6], [2.92, 5.27, 17.75], [1.79, 7.62, 18.98], [4.29, 6.64, 19.13], [1.94, 5.11, 19.95], [4.14, 8.84, 20.1], [0.56, 6.49, 21.33], [2.76, 7.46, 21.48], [0.41, 8.99, 22.3], [2.92, 5.27, 22.46], [1.79, 7.62, 23.68], [4.29, 6.64, 23.83], [1.95, 5.11, 24.67], [4.16, 8.83, 24.78], [0.56, 6.49, 26.01], [2.76, 7.47, 26.17], [0.43, 8.99, 27.04], [2.92, 5.24, 27.13], [1.85, 7.52, 28.35], [4.3, 6.69, 28.55], [1.73, 5.24, 29.3], [4.14, 9.06, 29.43], [0.49, 11.41, 7.48], [2.88, 12.2, 7.51], [0.42, 13.74, 8.2], [2.85, 9.88, 8.36], [1.84, 12.32, 9.69], [4.28, 11.34, 9.7], [1.95, 9.84, 10.57], [4.15, 13.55, 10.71], [0.55, 11.19, 11.93], [2.77, 12.17, 12.08], [0.41, 13.69, 12.9], [2.92, 9.97, 13.05], [1.79, 12.32, 14.27], [4.29, 11.34, 14.43], [1.94, 9.82, 15.25], [4.14, 13.54, 15.4], [0.56, 11.19, 16.62], [2.76, 12.17, 16.78], [0.41, 13.69, 17.6], [2.92, 9.97, 17.75], [1.79, 12.32, 18.98], [4.29, 11.34, 19.13], [1.94, 9.82, 19.95], [4.14, 13.54, 20.1], [0.56, 11.19, 21.33], [2.76, 12.17, 21.48], [0.41, 13.69, 22.3], [2.92, 9.97, 22.46], [1.79, 12.32, 23.68], [4.29, 11.34, 23.83], [1.94, 9.81, 24.66], [4.13, 13.54, 24.79], [0.55, 11.21, 26.01], [2.76, 12.19, 26.16], [0.39, 13.63, 27.03], [2.89, 9.97, 27.02], [1.85, 12.19, 28.44], [4.3, 11.29, 28.46], [1.82, 9.81, 29.19], [4.23, 13.52, 29.39], [2.56, 11.28, 48.56], [4.02, 10.9, 48.02], [0.01, 9.39, 48.0], [4.51, 8.18, 48.0], [2.06, 14.05, 47.99], [1.9, 12.4, 47.51], [0.24, 12.1, 47.23], [2.57, 12.3, 45.88], [4.23, 12.65, 45.74], [4.52, 0.2, 45.48], [2.13, 8.44, 45.27], [2.16, 9.63, 45.08], [1.88, 11.27, 44.69], [0.22, 11.65, 44.51], [2.57, 11.62, 43.15], [4.23, 11.25, 42.99], [4.51, 9.61, 42.65], [4.48, 8.43, 42.48], [2.15, 0.19, 42.3], [1.88, 12.65, 41.96], [0.22, 12.28, 41.8], [2.57, 12.28, 40.42], [4.23, 12.66, 40.26], [4.51, 0.19, 39.93], [2.13, 8.43, 39.75], [2.16, 9.62, 39.58], [1.88, 11.25, 39.23], [0.22, 11.63, 39.07], [2.57, 11.62, 37.7], [4.23, 11.25, 37.54], [4.51, 9.61, 37.2], [4.48, 8.43, 37.03], [2.15, 0.19, 36.85], [1.88, 12.65, 36.5], [0.22, 12.28, 36.35], [2.56, 12.26, 34.95], [4.23, 12.58, 34.79], [4.53, 0.11, 34.35], [2.18, 8.42, 34.25], [2.24, 9.61, 34.05], [1.87, 11.23, 33.73], [0.19, 11.49, 33.64], [2.55, 11.64, 32.18], [4.22, 11.28, 32.05], [4.47, 9.64, 31.51], [4.38, 8.37, 31.36], [2.33, 0.26, 30.96], [1.85, 12.53, 30.86], [0.18, 12.52, 31.1], [0.21, 4.22, 48.56], [1.67, 3.85, 48.02], [2.36, 2.33, 48.0], [2.16, 1.13, 48.0], [4.41, 6.99, 47.99], [4.25, 5.34, 47.51], [2.59, 5.04, 47.23], [0.22, 5.24, 45.88], [1.88, 5.6, 45.74], [2.17, 7.25, 45.48], [4.48, 1.39, 45.27], [4.51, 2.58, 45.08], [4.23, 4.22, 44.69], [2.58, 4.59, 44.51], [0.22, 4.57, 43.15], [1.88, 4.2, 42.99], [2.16, 2.56, 42.65], [2.13, 1.37, 42.48], [4.5, 7.24, 42.3], [4.23, 5.6, 41.96], [2.57, 5.23, 41.8], [0.22, 5.23, 40.42], [1.88, 5.6, 40.26], [2.16, 7.24, 39.93], [4.48, 1.38, 39.75], [4.51, 2.56, 39.58], [4.23, 4.2, 39.23], [2.57, 4.57, 39.07], [0.22, 4.57, 37.7], [1.88, 4.2, 37.54], [2.16, 2.56, 37.2], [2.13, 1.37, 37.03], [4.5, 7.24, 36.85], [4.23, 5.6, 36.5], [2.57, 5.23, 36.35], [0.23, 5.22, 34.99], [1.88, 5.62, 34.82], [2.17, 7.23, 34.46], [4.49, 1.31, 34.33], [4.5, 2.52, 34.3], [4.24, 4.14, 33.87], [2.59, 4.56, 33.66], [0.23, 4.47, 32.31], [1.89, 4.12, 32.17], [2.24, 2.43, 32.05], [2.28, 1.34, 31.59], [4.42, 7.24, 31.95], [4.21, 5.7, 31.29], [2.6, 5.04, 30.89]], "largest_force_eV_per_A": 0.07}, "notes_on_the_results": {"warnings": ["Alone, the slab of RuSi has states deep in its gap, as a face that isn't fully reconstructed does. Its bare levels, the dipole and the work may therefore be far from a real surface's, and so may the line-up where the crystals hardly bond.", "The joined cell has next to no gap in r²SCAN, so the offsets depend on how the states there are filled."]}, "run_times": ["structure search with the learned potential PET-MAD and D3 (218 atoms): 598 s on 16 vCPUs (AMD EPYC).", "r²SCAN+rVV10 potentials and edges of a bulk crystal in our DFT code, 2 runs (8 to 14 atoms): 5 to 6 s each on 16 vCPUs (AMD EPYC).", "HSE06 band edges of a bulk crystal in our DFT code, 2 runs (8 to 14 atoms): 9 to 16 s each on 16 vCPUs (AMD EPYC).", "r²SCAN+rVV10 relaxation of a slab in our DFT code, 3 runs (98 to 218 atoms): 81 to 1,022 s each on 16 vCPUs (AMD EPYC).", "r²SCAN+rVV10 single point of a slab in our DFT code, 3 runs (98 to 218 atoms): 42 to 368 s each on 16 vCPUs (AMD EPYC)."]}